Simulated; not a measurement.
{"formula": "Ba3Y2MoO9", "space_group": "C2/c", "property": "Bader charges", "method": {"name": "r²SCAN, with Bader's analysis of the density", "program": "our DFT code", "known_error": "In our tests on over 100 crystals, our DFT code's and VASP's mean charges of an element differed by 0.01 e in the median, and by about 0.3 e at most, in perchlorates, where our DFT code's match a calculation with all the electrons."}, "notes": ["Sites are numbered by element in the order of the structure's list, and are given only where an element's atoms differ by 0.05 e or more.", "A Bader charge is not an oxidation state: in a salt it's usually smaller, and in an alloy it also counts how the atoms share the space.", "Our own script averages the atoms' charges, and gives any maximum of the density on a bond between two like atoms of a non-metal or metalloid to those atoms.", "The remaining notes are on the crystal's structure and ground state.", "The gap in r²SCAN is typically 20 to 30% too narrow, by our tests."], "values": {"mean_charges_e": {"Ba": 1.58, "Y": 2.18, "Mo": 2.87, "O": -1.33}, "charges_of_unlike_sites_e": {"O1": -1.45, "O2": -1.27, "O3": -1.28, "O4": -1.28, "O5": -1.44}, "mean_basin_volumes_Å3": {"Ba": 23.3, "Y": 12.1, "Mo": 8.4, "O": 14.3}}, "structure": {"cell": {"a": 10.475, "b": 5.981, "c": 14.75, "beta": 90.59}, "sites": [["Ba", "4e", 0, 0.0021, 0.25], ["Ba", "8f", 0.1657, 0.4988, 0.4132], ["Y", "8f", 0.1677, 0.4979, 0.6669], ["Mo", "4a", 0, 0, 0], ["O", "4e", 0, 0.4862, 0.25], ["O", "8f", 0.065, 0.2598, 0.5623], ["O", "8f", 0.0895, 0.1951, 0.0837], ["O", "8f", 0.1494, 0.0023, 0.4239], ["O", "8f", 0.23, 0.1955, 0.7338]], "relaxed_in": "r²SCAN", "starting_structure": "a guess, made by putting other elements into another crystal's structure, and relaxing or resizing it with learned potentials"}, "ground_state": {"method": "r²SCAN", "program": "our DFT code", "energy_above_hull_meV_per_atom": 0, "magnetic_order": "none"}, "run_times": {"this_property": ["Our DFT code, r²SCAN single point with Bader charges (30 atoms, 80 k-points): 20 s on 16 vCPUs (AMD EPYC)."]}}